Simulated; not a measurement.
{"series": "Selective deposition: W(CO)₆ [hexacarbonyltungsten] on a layer of each inhibitor on bare W(110)", "what_changes": "the inhibitor", "about": "These values are gathered from the members' own records, and the series may have further members that aren't given here. A pair of members is compared in the methods that have both. The methods disagree on it if two put it in opposite orders, each by more than any stated margin, and it's otherwise too close to tell if one is within that margin. Signs are counted likewise. A percentage is null where the mean size is within the margin. Agreement between methods doesn't show that they're right.", "quantities": [{"quantity": "the whole precursor's adsorption energy on the full layer, in eV", "methods_and_checks": ["Plane-wave PAW DFT on slabs in the DFT code. Learned potentials proposed the structures, r²SCAN+rVV10 converged them, and any other method is a single point on those. Energies have no zero-point terms. Each member has the fastest of its searched reactions, by transition-state theory at 250 °C and 10 Pa, so the sort can change along the series. A product can fall back until its by-product leaves, or until a further step uses it up, which is assumed to take a second. An H atom that splits off an arriving molecule on a metal is assumed not to return. The layer is one packing in a small periodic cell, on an ideal slab, and a missing molecule repeats in every cell. A real layer has a range of gaps, and boundaries and dirt, and can spread aside to make room. A co-reactant can also change it, as by hydrolysing a silane's remaining ligands. So these numbers don't say whether a real film grows. No barrier in a layer has been checked against a measurement. Forty cases on layers were searched again, from another seed and with twice the effort. In r²SCAN+rVV10, 76 bound states moved by 0.06 eV on average (5% of the binding), and three were lower by 0.2 to 0.9 eV. 126 reactions' tops moved by 0.15 eV (13% of their mean distance from the gas's level): 12 were lower by 0.2 to 1.3 eV, and 14 higher by 0.2 to 1.0. So the fastest rate at 250 °C moved over a hundredfold on 17 of 75 faces. Both searches share their potentials and their rules for sites, and can miss the same path. These are calculated steps on ideal slabs, and no forecast of whether or where a film grows, even where the methods agree. A rule that we built on such steps called 22 of 50 published cases of selective deposition rightly (44%), where always saying “no selectivity” gets 25."], "members": [{"member": "BuSH [butanethiol]", "r²SCAN+rVV10": -0.33, "rev-vdW-DF2": -0.28, "optB88-vdW": -0.44}, {"member": "SiMe₃(NMe₂) [(dimethylamino)trimethylsilane]", "r²SCAN+rVV10": -0.48, "rev-vdW-DF2": -0.38, "optB88-vdW": -0.62}, {"member": "aniline", "r²SCAN+rVV10": -0.63, "rev-vdW-DF2": -0.5, "optB88-vdW": -0.71}], "agreement": {"margin": 0.1, "all methods": {"on_each_member's_sign": {"agree": 3, "disagree": 0}, "on_each_pair's_order": {"agree": 1, "disagree": 0, "too_close_to_tell": 2}}, "rev-vdW-DF2 against r²SCAN+rVV10": {"on_each_member's_sign": {"agree": 3, "disagree": 0}, "on_each_pair's_order": {"agree": 2, "disagree": 0, "too_close_to_tell": 1}, "mean_difference": 0.0933, "mean_absolute_difference_as_percent_of_the_mean_size": 19.4, "mean_absolute_difference_in_changes_between_members_as_percent_of_their_mean_size": 26.7}, "optB88-vdW against r²SCAN+rVV10": {"on_each_member's_sign": {"agree": 3, "disagree": 0}, "on_each_pair's_order": {"agree": 2, "disagree": 0, "too_close_to_tell": 1}, "mean_difference": -0.11, "mean_absolute_difference_as_percent_of_the_mean_size": 22.9, "mean_absolute_difference_in_changes_between_members_as_percent_of_their_mean_size": 20.0}}}, {"quantity": "the energy of the fastest reaction's top on the full layer, from the reactants, in eV", "methods_and_checks": ["Plane-wave PAW DFT on slabs in the DFT code. Learned potentials proposed the structures, r²SCAN+rVV10 converged them, and any other method is a single point on those. Energies have no zero-point terms. Each member has the fastest of its searched reactions, by transition-state theory at 250 °C and 10 Pa, so the sort can change along the series. A product can fall back until its by-product leaves, or until a further step uses it up, which is assumed to take a second. An H atom that splits off an arriving molecule on a metal is assumed not to return. The layer is one packing in a small periodic cell, on an ideal slab, and a missing molecule repeats in every cell. A real layer has a range of gaps, and boundaries and dirt, and can spread aside to make room. A co-reactant can also change it, as by hydrolysing a silane's remaining ligands. So these numbers don't say whether a real film grows. No barrier in a layer has been checked against a measurement. Forty cases on layers were searched again, from another seed and with twice the effort. In r²SCAN+rVV10, 76 bound states moved by 0.06 eV on average (5% of the binding), and three were lower by 0.2 to 0.9 eV. 126 reactions' tops moved by 0.15 eV (13% of their mean distance from the gas's level): 12 were lower by 0.2 to 1.3 eV, and 14 higher by 0.2 to 1.0. So the fastest rate at 250 °C moved over a hundredfold on 17 of 75 faces. Both searches share their potentials and their rules for sites, and can miss the same path. These are calculated steps on ideal slabs, and no forecast of whether or where a film grows, even where the methods agree. A rule that we built on such steps called 22 of 50 published cases of selective deposition rightly (44%), where always saying “no selectivity” gets 25."], "members": [{"member": "BuSH [butanethiol]", "note": "[C₄H₉S]* + W(CO)₆ → [C₄H₉S]W(CO)₅* + CO, where the inhibitor's group is in square brackets, and the product has changes beyond this equation (1 more CO parted from the W). Its top is a constrained structure, and no saddle. The path was still rising at its top, so the true one may be higher, unless that rise was only the springs' strain. Somewhere on its path other bonds changed too, or an inhibitor was pushed up.", "r²SCAN+rVV10": 2.54, "rev-vdW-DF2": 3.32, "optB88-vdW": 3.61}, {"member": "SiMe₃(NMe₂) [(dimethylamino)trimethylsilane]", "note": "W(CO)₆ → W(CO)₅* + CO*. Its top is a constrained structure, and no saddle. Somewhere on its path inhibitors have moved across the face, with no barrier calculated for that.", "r²SCAN+rVV10": -0.24, "rev-vdW-DF2": 0.32, "optB88-vdW": 0.24}], "agreement": {"margin": 0.1, "all methods": {"on_each_member's_sign": {"agree": 1, "disagree": 1}, "on_each_pair's_order": {"agree": 1, "disagree": 0}}, "rev-vdW-DF2 against r²SCAN+rVV10": {"on_each_member's_sign": {"agree": 1, "disagree": 1}, "on_each_pair's_order": {"agree": 1, "disagree": 0}, "mean_difference": 0.67, "mean_absolute_difference_as_percent_of_the_mean_size": 48.2, "mean_absolute_difference_in_changes_between_members_as_percent_of_their_mean_size": 7.9}, "optB88-vdW against r²SCAN+rVV10": {"on_each_member's_sign": {"agree": 1, "disagree": 1}, "on_each_pair's_order": {"agree": 1, "disagree": 0}, "mean_difference": 0.775, "mean_absolute_difference_as_percent_of_the_mean_size": 55.8, "mean_absolute_difference_in_changes_between_members_as_percent_of_their_mean_size": 21.2}}}, {"quantity": "the whole precursor's adsorption energy on the layer with one molecule missing, in eV", "methods_and_checks": ["Plane-wave PAW DFT on slabs in the DFT code. Learned potentials proposed the structures, r²SCAN+rVV10 converged them, and any other method is a single point on those. Energies have no zero-point terms. Each member has the fastest of its searched reactions, by transition-state theory at 250 °C and 10 Pa, so the sort can change along the series. A product can fall back until its by-product leaves, or until a further step uses it up, which is assumed to take a second. An H atom that splits off an arriving molecule on a metal is assumed not to return. The layer is one packing in a small periodic cell, on an ideal slab, and a missing molecule repeats in every cell. A real layer has a range of gaps, and boundaries and dirt, and can spread aside to make room. A co-reactant can also change it, as by hydrolysing a silane's remaining ligands. So these numbers don't say whether a real film grows. No barrier in a layer has been checked against a measurement. Forty cases on layers were searched again, from another seed and with twice the effort. In r²SCAN+rVV10, 76 bound states moved by 0.06 eV on average (5% of the binding), and three were lower by 0.2 to 0.9 eV. 126 reactions' tops moved by 0.15 eV (13% of their mean distance from the gas's level): 12 were lower by 0.2 to 1.3 eV, and 14 higher by 0.2 to 1.0. So the fastest rate at 250 °C moved over a hundredfold on 17 of 75 faces. Both searches share their potentials and their rules for sites, and can miss the same path. These are calculated steps on ideal slabs, and no forecast of whether or where a film grows, even where the methods agree. A rule that we built on such steps called 22 of 50 published cases of selective deposition rightly (44%), where always saying “no selectivity” gets 25."], "members": [{"member": "BuSH [butanethiol]", "r²SCAN+rVV10": -0.56, "rev-vdW-DF2": -0.46, "optB88-vdW": -0.73}, {"member": "SiMe₃(NMe₂) [(dimethylamino)trimethylsilane]", "r²SCAN+rVV10": -5.58, "rev-vdW-DF2": -4.99, "optB88-vdW": -4.77}, {"member": "aniline", "r²SCAN+rVV10": -0.63, "rev-vdW-DF2": -0.49, "optB88-vdW": -0.68}], "agreement": {"margin": 0.1, "all methods": {"on_each_member's_sign": {"agree": 3, "disagree": 0}, "on_each_pair's_order": {"agree": 2, "disagree": 0, "too_close_to_tell": 1}}, "rev-vdW-DF2 against r²SCAN+rVV10": {"on_each_member's_sign": {"agree": 3, "disagree": 0}, "on_each_pair's_order": {"agree": 2, "disagree": 0, "too_close_to_tell": 1}, "mean_difference": 0.277, "mean_absolute_difference_as_percent_of_the_mean_size": 12.3, "mean_absolute_difference_in_changes_between_members_as_percent_of_their_mean_size": 9.8}, "optB88-vdW against r²SCAN+rVV10": {"on_each_member's_sign": {"agree": 3, "disagree": 0}, "on_each_pair's_order": {"agree": 2, "disagree": 0, "too_close_to_tell": 1}, "mean_difference": 0.197, "mean_absolute_difference_as_percent_of_the_mean_size": 15.2, "mean_absolute_difference_in_changes_between_members_as_percent_of_their_mean_size": 19.5}}}, {"quantity": "the energy of the fastest reaction's top on the layer with one molecule missing, from the reactants, in eV", "methods_and_checks": ["Plane-wave PAW DFT on slabs in the DFT code. Learned potentials proposed the structures, r²SCAN+rVV10 converged them, and any other method is a single point on those. Energies have no zero-point terms. Each member has the fastest of its searched reactions, by transition-state theory at 250 °C and 10 Pa, so the sort can change along the series. A product can fall back until its by-product leaves, or until a further step uses it up, which is assumed to take a second. An H atom that splits off an arriving molecule on a metal is assumed not to return. The layer is one packing in a small periodic cell, on an ideal slab, and a missing molecule repeats in every cell. A real layer has a range of gaps, and boundaries and dirt, and can spread aside to make room. A co-reactant can also change it, as by hydrolysing a silane's remaining ligands. So these numbers don't say whether a real film grows. No barrier in a layer has been checked against a measurement. Forty cases on layers were searched again, from another seed and with twice the effort. In r²SCAN+rVV10, 76 bound states moved by 0.06 eV on average (5% of the binding), and three were lower by 0.2 to 0.9 eV. 126 reactions' tops moved by 0.15 eV (13% of their mean distance from the gas's level): 12 were lower by 0.2 to 1.3 eV, and 14 higher by 0.2 to 1.0. So the fastest rate at 250 °C moved over a hundredfold on 17 of 75 faces. Both searches share their potentials and their rules for sites, and can miss the same path. These are calculated steps on ideal slabs, and no forecast of whether or where a film grows, even where the methods agree. A rule that we built on such steps called 22 of 50 published cases of selective deposition rightly (44%), where always saying “no selectivity” gets 25."], "members": [{"member": "BuSH [butanethiol]", "note": "[C₄H₉S]* + W(CO)₆ → [C₄H₉S]W(CO)₅* + CO, where the inhibitor's group is in square brackets. Its top is a constrained structure, and no saddle.", "r²SCAN+rVV10": 1.33, "rev-vdW-DF2": 1.77, "optB88-vdW": 1.35}, {"member": "aniline", "note": "W(CO)₆ → W(CO)₅* + CO*. Its top is a constrained structure, and no saddle. Somewhere on its path other bonds changed too, or an inhibitor was pushed up.", "r²SCAN+rVV10": -0.51, "rev-vdW-DF2": -0.42, "optB88-vdW": -0.58}], "agreement": {"margin": 0.1, "all methods": {"on_each_member's_sign": {"agree": 2, "disagree": 0}, "on_each_pair's_order": {"agree": 1, "disagree": 0}}, "rev-vdW-DF2 against r²SCAN+rVV10": {"on_each_member's_sign": {"agree": 2, "disagree": 0}, "on_each_pair's_order": {"agree": 1, "disagree": 0}, "mean_difference": 0.265, "mean_absolute_difference_as_percent_of_the_mean_size": 28.8, "mean_absolute_difference_in_changes_between_members_as_percent_of_their_mean_size": 19.0}, "optB88-vdW against r²SCAN+rVV10": {"on_each_member's_sign": {"agree": 2, "disagree": 0}, "on_each_pair's_order": {"agree": 1, "disagree": 0}, "mean_difference": -0.025, "mean_absolute_difference_as_percent_of_the_mean_size": 4.9, "mean_absolute_difference_in_changes_between_members_as_percent_of_their_mean_size": 4.9}}}]}